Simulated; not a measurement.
{"series": "Selective deposition: MoOF₄ [tetrafluorooxomolybdenum] on a layer of Hacac [acetylacetone (enol)] on each surface", "what_changes": "the surface", "about": "These values are gathered from the members' own records, and the series may have further members that aren't given here. A pair of members is compared in the methods that have both. The methods disagree on it if two put it in opposite orders, each by more than any stated margin, and it's otherwise too close to tell if one is within that margin. Signs are counted likewise. A percentage is null where the mean size is within the margin. Agreement between methods doesn't show that they're right.", "quantities": [{"quantity": "the whole precursor's adsorption energy on the full layer, in eV", "methods_and_checks": ["Plane-wave PAW DFT on slabs in the DFT code. Learned potentials proposed the structures, r²SCAN+rVV10 converged them, and any other method is a single point on those. Energies have no zero-point terms. Each member has the fastest of its searched reactions, by transition-state theory at 250 °C and 10 Pa, so the sort can change along the series. A product can fall back until its by-product leaves, or until a further step uses it up, which is assumed to take a second. An H atom that splits off an arriving molecule on a metal is assumed not to return. The layer is one packing in a small periodic cell, on an ideal slab, and a missing molecule repeats in every cell. A real layer has a range of gaps, and boundaries and dirt, and can spread aside to make room. A co-reactant can also change it, as by hydrolysing a silane's remaining ligands. So these numbers don't say whether a real film grows. No barrier in a layer has been checked against a measurement. Forty cases on layers were searched again, from another seed and with twice the effort. In r²SCAN+rVV10, 76 bound states moved by 0.06 eV on average (5% of the binding), and three were lower by 0.2 to 0.9 eV. 126 reactions' tops moved by 0.15 eV (13% of their mean distance from the gas's level): 12 were lower by 0.2 to 1.3 eV, and 14 higher by 0.2 to 1.0. So the fastest rate at 250 °C moved over a hundredfold on 17 of 75 faces. Both searches share their potentials and their rules for sites, and can miss the same path. These are calculated steps on ideal slabs, and no forecast of whether or where a film grows, even where the methods agree. A rule that we built on such steps called 22 of 50 published cases of selective deposition rightly (44%), where always saying “no selectivity” gets 25."], "members": [{"member": "amorphous Al₂O₃ with 7.2 OH per nm²", "r²SCAN+rVV10": -0.69, "rev-vdW-DF2": -0.54, "optB88-vdW": -0.74, "HSE06-D3(BJ)": -0.62}, {"member": "amorphous Si₃N₄ with 4.3 NH₂ and 4.3 NH per nm²", "r²SCAN+rVV10": -1.31, "rev-vdW-DF2": -1.12, "optB88-vdW": -1.28, "HSE06-D3(BJ)": -1.23}, {"member": "bare TiN(100)", "note": "It's held by a transfer of charge, with no bond, and so this depends on its coverage.", "r²SCAN+rVV10": -1.86, "rev-vdW-DF2": -1.43, "optB88-vdW": -1.66}]}, {"quantity": "the energy of the fastest reaction's top on the full layer, from the reactants, in eV", "methods_and_checks": ["Plane-wave PAW DFT on slabs in the DFT code. Learned potentials proposed the structures, r²SCAN+rVV10 converged them, and any other method is a single point on those. Energies have no zero-point terms. Each member has the fastest of its searched reactions, by transition-state theory at 250 °C and 10 Pa, so the sort can change along the series. A product can fall back until its by-product leaves, or until a further step uses it up, which is assumed to take a second. An H atom that splits off an arriving molecule on a metal is assumed not to return. The layer is one packing in a small periodic cell, on an ideal slab, and a missing molecule repeats in every cell. A real layer has a range of gaps, and boundaries and dirt, and can spread aside to make room. A co-reactant can also change it, as by hydrolysing a silane's remaining ligands. So these numbers don't say whether a real film grows. No barrier in a layer has been checked against a measurement. Forty cases on layers were searched again, from another seed and with twice the effort. In r²SCAN+rVV10, 76 bound states moved by 0.06 eV on average (5% of the binding), and three were lower by 0.2 to 0.9 eV. 126 reactions' tops moved by 0.15 eV (13% of their mean distance from the gas's level): 12 were lower by 0.2 to 1.3 eV, and 14 higher by 0.2 to 1.0. So the fastest rate at 250 °C moved over a hundredfold on 17 of 75 faces. Both searches share their potentials and their rules for sites, and can miss the same path. These are calculated steps on ideal slabs, and no forecast of whether or where a film grows, even where the methods agree. A rule that we built on such steps called 22 of 50 published cases of selective deposition rightly (44%), where always saying “no selectivity” gets 25."], "members": [{"member": "amorphous Al₂O₃ with 7.2 OH per nm²", "note": "O–H* + MoOF₄ → O–MoOF₃* + HF. Somewhere on its path other bonds changed too, or an inhibitor was pushed up.", "r²SCAN+rVV10": 0.84, "rev-vdW-DF2": 1.26, "optB88-vdW": 1.02, "HSE06-D3(BJ)": 1.23}, {"member": "amorphous Si₃N₄ with 4.3 NH₂ and 4.3 NH per nm²", "note": "N–H* + MoOF₄ → N–MoOF₃* + HF. Its top is a constrained structure, and no saddle.", "r²SCAN+rVV10": 0.49, "rev-vdW-DF2": 0.83, "optB88-vdW": 0.6, "HSE06-D3(BJ)": 0.69}, {"member": "bare TiN(100)", "note": "MoOF₄ → MoOF₃* + F*.", "r²SCAN+rVV10": -0.4, "rev-vdW-DF2": 0.35, "optB88-vdW": 0.03}]}, {"quantity": "the whole precursor's adsorption energy on the layer with one molecule missing, in eV", "methods_and_checks": ["Plane-wave PAW DFT on slabs in the DFT code. Learned potentials proposed the structures, r²SCAN+rVV10 converged them, and any other method is a single point on those. Energies have no zero-point terms. Each member has the fastest of its searched reactions, by transition-state theory at 250 °C and 10 Pa, so the sort can change along the series. A product can fall back until its by-product leaves, or until a further step uses it up, which is assumed to take a second. An H atom that splits off an arriving molecule on a metal is assumed not to return. The layer is one packing in a small periodic cell, on an ideal slab, and a missing molecule repeats in every cell. A real layer has a range of gaps, and boundaries and dirt, and can spread aside to make room. A co-reactant can also change it, as by hydrolysing a silane's remaining ligands. So these numbers don't say whether a real film grows. No barrier in a layer has been checked against a measurement. Forty cases on layers were searched again, from another seed and with twice the effort. In r²SCAN+rVV10, 76 bound states moved by 0.06 eV on average (5% of the binding), and three were lower by 0.2 to 0.9 eV. 126 reactions' tops moved by 0.15 eV (13% of their mean distance from the gas's level): 12 were lower by 0.2 to 1.3 eV, and 14 higher by 0.2 to 1.0. So the fastest rate at 250 °C moved over a hundredfold on 17 of 75 faces. Both searches share their potentials and their rules for sites, and can miss the same path. These are calculated steps on ideal slabs, and no forecast of whether or where a film grows, even where the methods agree. A rule that we built on such steps called 22 of 50 published cases of selective deposition rightly (44%), where always saying “no selectivity” gets 25."], "members": [{"member": "amorphous Al₂O₃ with 7.2 OH per nm²", "r²SCAN+rVV10": -1.29, "rev-vdW-DF2": -0.98, "optB88-vdW": -1.23, "HSE06-D3(BJ)": -1.16}, {"member": "amorphous Si₃N₄ with 4.3 NH₂ and 4.3 NH per nm²", "r²SCAN+rVV10": -1.31, "rev-vdW-DF2": -1.07, "optB88-vdW": -1.27, "HSE06-D3(BJ)": -1.14}, {"member": "bare TiN(100)", "r²SCAN+rVV10": -3.64, "rev-vdW-DF2": -2.81, "optB88-vdW": -3.18}]}, {"quantity": "the energy of the fastest reaction's top on the layer with one molecule missing, from the reactants, in eV", "methods_and_checks": ["Plane-wave PAW DFT on slabs in the DFT code. Learned potentials proposed the structures, r²SCAN+rVV10 converged them, and any other method is a single point on those. Energies have no zero-point terms. Each member has the fastest of its searched reactions, by transition-state theory at 250 °C and 10 Pa, so the sort can change along the series. A product can fall back until its by-product leaves, or until a further step uses it up, which is assumed to take a second. An H atom that splits off an arriving molecule on a metal is assumed not to return. The layer is one packing in a small periodic cell, on an ideal slab, and a missing molecule repeats in every cell. A real layer has a range of gaps, and boundaries and dirt, and can spread aside to make room. A co-reactant can also change it, as by hydrolysing a silane's remaining ligands. So these numbers don't say whether a real film grows. No barrier in a layer has been checked against a measurement. Forty cases on layers were searched again, from another seed and with twice the effort. In r²SCAN+rVV10, 76 bound states moved by 0.06 eV on average (5% of the binding), and three were lower by 0.2 to 0.9 eV. 126 reactions' tops moved by 0.15 eV (13% of their mean distance from the gas's level): 12 were lower by 0.2 to 1.3 eV, and 14 higher by 0.2 to 1.0. So the fastest rate at 250 °C moved over a hundredfold on 17 of 75 faces. Both searches share their potentials and their rules for sites, and can miss the same path. These are calculated steps on ideal slabs, and no forecast of whether or where a film grows, even where the methods agree. A rule that we built on such steps called 22 of 50 published cases of selective deposition rightly (44%), where always saying “no selectivity” gets 25."], "members": [{"member": "amorphous Al₂O₃ with 7.2 OH per nm²", "note": "O–H* + MoOF₄ → O–MoOF₃* + HF. Its top is a constrained structure, and no saddle.", "r²SCAN+rVV10": -0.57, "rev-vdW-DF2": -0.32, "optB88-vdW": -0.57, "HSE06-D3(BJ)": -0.46}, {"member": "amorphous Si₃N₄ with 4.3 NH₂ and 4.3 NH per nm²", "note": "N–H* + MoOF₄ → N–MoOF₃* + HF. Somewhere on its path other bonds changed too, or an inhibitor was pushed up.", "r²SCAN+rVV10": 0.59, "rev-vdW-DF2": 0.75, "optB88-vdW": 0.54, "HSE06-D3(BJ)": 0.68}, {"member": "bare TiN(100)", "note": "MoOF₄ → MoOF₃* + F*.", "r²SCAN+rVV10": -3.55, "rev-vdW-DF2": -2.68, "optB88-vdW": -3.07}]}]}